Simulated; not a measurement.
{"material": "amorphous As₅₁Ge₅Se₄₄", "family": "chalcogenide glasses", "design": {"Ge": 5, "As": 51, "Sb": 0, "Si": 0, "Ga": 0, "chalcogens": {"Se": 100}}, "nominal_atomic_percent": {"As": 51, "Ge": 5, "Se": 44.0}, "method": "One small cell of this glass, which a learned potential quenched from the melt. r²SCAN-D3 in the DFT code relaxed the atoms without spin, in a cell whose volume the potential had set, and HSE06 was run on the result. A gap lies between a cell's highest filled and lowest empty levels at Γ. The gap without tail states leaves about four orbitals per hundred atoms out of each band. The formation energy is from the elements' crystals, with no correction. The quench is many orders of magnitude faster than any real melt's, and the glass has no hydrogen or pores, so a deposited film may be denser or lighter. This composition may crystallise or unmix when it is really melted. In tests r²SCAN-D3 lowered the potential's resting cells by 20 to 75 meV/atom, so the potential's structures are approximate.", "check_against_measurements": "None of these values has been checked against measurements.", "atoms_in_the_cell": {"As": 42, "Ge": 4, "Se": 36}, "shows_crystalline_order": false, "formation_energy_ev_per_atom": 0.004, "r2scan_gap_ev": 0.61, "r2scan_gap_without_tail_states_ev": 1.577, "hse06_gap_ev": 0.964, "hse06_gap_without_tail_states_ev": 2.028, "relaxation": {"converged": true, "steps": 12, "energy_change_ev": -1.323, "largest_force_left_ev_per_angstrom": 0.044}, "structure_from_the_learned_potential": {"cubic_cell_side_angstrom": 13.473, "positions_angstrom": {"As": [[6.857, 8.895, 12.364], [12.408, 8.519, 9.592], [6.02, 0.29, 2.725], [1.557, 8.371, 0.428], [6.85, 3.921, 4.55], [1.842, 0.773, 1.398], [2.099, 11.785, 5.202], [0.806, 7.678, 5.097], [12.704, 3.671, 10.734], [3.695, 4.481, 9.337], [0.668, 0.173, 6.106], [5.112, 9.582, 0.553], [8.025, 3.227, 6.658], [5.973, 2.768, 11.377], [9.637, 11.626, 12.911], [3.874, 2.062, 0.759], [0.141, 6.797, 10.953], [5.181, 2.122, 4.393], [1.299, 10.916, 0.575], [4.609, 4.862, 11.634], [7.309, 6.872, 2.778], [8.615, 3.226, 2.964], [7.971, 9.484, 9.225], [9.898, 8.589, 6.796], [10.98, 6.9, 8.384], [3.812, 5.612, 5.965], [12.026, 12.757, 5.081], [5.984, 5.532, 1.108], [1.447, 10.549, 7.283], [5.21, 2.522, 9.009], [0.642, 5.159, 7.711], [3.639, 3.358, 2.865], [7.561, 6.54, 12.894], [3.732, 0.037, 11.415], [8.439, 0.728, 2.965], [10.54, 0.543, 6.656], [6.731, 9.328, 2.431], [4.468, 10.01, 9.44], [8.456, 0.365, 13.007], [1.542, 2.586, 10.828], [10.761, 8.581, 11.467], [9.388, 2.161, 9.816]], "Ge": [[5.751, 11.874, 4.444], [2.735, 3.684, 12.742], [11.723, 12.142, 1.785], [8.561, 0.042, 5.328]], "Se": [[13.062, 9.45, 6.214], [9.491, 6.895, 10.286], [12.065, 7.055, 12.797], [2.283, 3.797, 6.538], [8.184, 0.217, 10.589], [7.582, 8.118, 7.258], [6.414, 11.335, 8.993], [12.675, 3.3, 8.361], [5.204, 5.751, 7.948], [0.24, 12.461, 8.152], [13.359, 10.579, 2.497], [1.379, 5.039, 0.413], [3.057, 12.145, 1.722], [11.874, 0.647, 3.114], [3.511, 11.107, 11.4], [11.119, 2.025, 11.499], [1.863, 8.367, 11.518], [9.601, 11.098, 1.794], [3.783, 7.67, 1.057], [6.99, 1.045, 6.817], [4.154, 12.653, 6.076], [5.486, 8.075, 10.589], [10.275, 2.783, 5.807], [7.28, 3.429, 0.976], [9.997, 10.466, 8.291], [6.42, 12.794, 0.145], [12.83, 5.845, 5.783], [1.304, 0.377, 11.715], [4.965, 9.665, 3.991], [7.889, 11.276, 5.321], [7.947, 3.934, 10.672], [1.862, 1.87, 3.564], [2.598, 7.578, 6.707], [9.111, 7.052, 1.201], [3.786, 0.598, 9.064], [11.892, 12.5, 12.933]]}}, "structure_relaxed_by_dft": {"cubic_cell_side_angstrom": 13.473, "positions_angstrom": {"As": [[6.698, 8.815, 12.172], [12.558, 8.165, 9.456], [6.283, 0.376, 2.947], [1.635, 8.125, 0.413], [6.821, 3.982, 4.466], [1.608, 1.053, 1.304], [2.137, 11.743, 5.236], [0.751, 7.581, 5.039], [12.677, 3.59, 10.661], [3.656, 4.63, 9.38], [0.786, 0.196, 6.145], [5.098, 9.587, 0.413], [7.987, 3.367, 6.659], [5.924, 2.741, 11.43], [9.375, 11.378, 0.002], [3.739, 2.249, 0.722], [0.19, 6.54, 11.05], [5.117, 2.268, 4.218], [1.396, 10.896, 0.567], [4.728, 4.952, 11.615], [7.458, 7.128, 2.667], [8.716, 3.315, 3.084], [7.845, 9.341, 9.142], [10.061, 8.537, 6.796], [10.916, 6.675, 8.293], [3.813, 5.607, 5.947], [12.159, 12.86, 5.104], [6.054, 5.55, 1.255], [1.415, 10.519, 7.316], [5.127, 2.659, 9.061], [0.581, 5.013, 7.643], [3.502, 3.53, 2.814], [7.301, 6.5, 12.739], [3.678, 0.034, 11.274], [8.672, 0.826, 3.141], [10.656, 0.622, 6.688], [6.702, 9.441, 2.259], [4.485, 10.195, 9.186], [8.608, 0.277, 0.034], [1.567, 2.769, 10.859], [10.869, 8.482, 11.268], [9.343, 1.799, 10.043]], "Ge": [[5.744, 11.832, 4.531], [2.684, 3.954, 12.762], [11.862, 11.823, 1.913], [8.621, 0.082, 5.502]], "Se": [[13.068, 9.458, 6.067], [9.395, 6.908, 10.153], [12.011, 6.909, 12.74], [2.361, 3.746, 6.543], [8.243, 13.412, 11.126], [7.699, 8.058, 7.065], [6.486, 11.418, 8.916], [12.73, 3.103, 8.262], [5.221, 5.785, 7.895], [0.128, 12.378, 8.114], [0.073, 10.289, 2.474], [1.257, 5.365, 0.484], [2.911, 12.472, 1.597], [12.15, 0.504, 2.973], [3.133, 11.187, 10.982], [11.407, 1.655, 11.353], [1.693, 8.378, 11.511], [9.714, 10.943, 2.362], [3.911, 7.62, 1.021], [7.081, 1.175, 6.955], [4.198, 12.649, 6.116], [5.229, 8.194, 10.354], [10.265, 2.86, 5.826], [7.619, 3.666, 0.96], [9.98, 10.363, 8.374], [6.302, 13.197, 0.61], [12.829, 5.675, 5.672], [1.327, 0.555, 11.721], [4.835, 9.822, 3.769], [7.834, 11.327, 5.516], [8.065, 3.719, 10.821], [1.676, 2.118, 3.522], [2.496, 7.498, 6.695], [8.937, 7.513, 0.811], [3.772, 0.697, 8.988], [11.704, 11.953, 13.031]]}}, "run_times": ["a learned potential's quench at 0.5 K/ps in LAMMPS, 4 melts to a run, 4 runs (400 atoms): 4,381 to 7,207 s each on 4 vCPUs (AMD EPYC, Intel Xeon).", "a learned potential's quench of 6 small cells in LAMMPS (79 atoms): 248 s on 4 vCPUs (AMD EPYC).", "r²SCAN-D3 relaxation, 6 runs (79 to 82 atoms): 265 to 395 s each on 16 vCPUs (AMD EPYC, Intel Xeon).", "r²SCAN-D3 single point, 6 runs (79 to 82 atoms): 9 to 26 s each on 16 vCPUs (AMD EPYC, Intel Xeon).", "HSE06 single point, 6 runs (79 to 82 atoms): 31 to 87 s each on 16 vCPUs (AMD EPYC, Intel Xeon)."]}